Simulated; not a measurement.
{"material": "Fm-3m YP(100) on I23 Bi₁₂GeO₂₀(110)", "family": "metals on semiconductors and insulators", "design": {"substrate": "Bi12GeO20", "film": "YP", "fit": 1}, "method": "One abrupt interface between two stoichiometric slabs in vacuum, at 0 K, with the film strained to the substrate. Indices are on the axes of each space group's standard setting. Each crystal was relaxed beforehand in r²SCAN+rVV10 in VASP. The learned potential PET-MAD ranked its faces and endings, and with D3 chose the arrangement, and but for magnetic metals and some other magnets set the film's thinning and inner displacements and each slab's far face, which DFT holds as they are. r²SCAN+rVV10 in our DFT code (PAW, 480 eV, dipole correction) relaxed up to 6 Å on each side of the interface, and the same atoms of each slab alone, for up to three pairs of endings. The values are those of the pair with the highest work of separation less the cost of its two cuts, which is the potential's less what the bare slabs gain in DFT. Band edges are those of the unstrained bulk crystals in HSE06, plus any spin–orbit shift, lined up by the atoms' potentials in each slab's middle, and followed to the interface along any field there. The spin–orbit shifts of Bi₁₂GeO₂₀ are HSE06's own, on that build. They're how far the whole zone's edges move, against the mean potential, when the coupling is turned on.", "check_against_measurements": {"summary": "The barriers were compared with published measurements on 249 pairs, whatever face was measured and with a pair's two barriers related by its measured gap, and were 0.45 eV off for electrons and 0.53 for holes (root mean square), with the largest misses on wide gaps. Their differences between two substrates under one metal beat predicting none, though for electrons only narrowly without the gaps of over 5 eV, but those between two metals on one substrate didn't: they were 0.44 eV off against 0.38, though 70% of those measured at 0.2 eV or more had the right sign. The works were compared with those of 62 pairs, mostly from liquid drops on ceramics or glass and then raised by 28% (the median by which the solid metals' calculated surface energies exceed their liquids' measured surface tensions), and were 0.76 J/m² too high on average, most of all on nitrides, SiC and diamond, and their differences were worse than predicting none (1.04 against 0.54 J/m²). The dipole is unchecked. Where two metals' barriers were calculated to differ by 0.65 eV or more, the measured difference was typically a third of that, so a ranking of metals is the calculation's, and may not hold in real contacts. The 25 electron barriers that were calculated at 0.6 eV or less, with 1.5 eV or more for holes, were 0.5 eV too low on average. About a fifth of the library was added after this comparison: most of its magnets, ordered alloys and semimetals, every crystal of over 24 atoms, and those with Pr, Nd or a noble gas. Eleven electron barriers with those metals, seven of them Cr's, were then 0.77 eV off, or 0.43 without Cr on BN, which was 2.2 eV too low. Three more were stopped unfinished.", "properties": {"electron barrier": {"bar": "missed, with an error in a change of substrate of 0.63 eV, against a bar of 0.40 and 1.31 for predicting no change", "least_change_taken_as_resolved": "0.65 eV"}, "hole barrier": {"bar": "missed, with an error in a change of substrate of 0.80 eV, against a bar of 0.40 and 1.71 for predicting no change", "least_change_taken_as_resolved": "0.8 eV"}}, "failed": {"a barrier's change between two metals on one substrate": "an error of 0.44 eV, against a bar of 0.40 and 0.38 for predicting no change", "work of separation": "an error in a change of 1.04 J/m², against a bar of 0.45 and 0.54 for predicting no change"}}, "known_limit": "Against measurements of liquid metals on crystals with a gap, this method's works of separation did worse than predicting no change. They are those of ideal, clean faces, and can be many times the measured ones, above all on diamond, SiC and nitrides.", "warnings": ["Only those faces of Bi₁₂GeO₂₀ that have small cells were tried, so it may have one of lower energy.", "Nothing tests how far the two crystals would react in time, or whether this interface could be grown. Other faces, endings or oxygen contents can give very different values."], "caution": "Some of these results are doubtful; see the notes after them.", "substrate": {"formula": "Bi12GeO20", "space_group": "I23", "lattice_lengths_A": [10.113, 10.113, 10.113], "face": "(110)", "cells_in_the_ending": 1, "outer_planes_before_relaxing": "Bi, O₄ at 0.9 Å, Bi₂ at 1.3 Å, O₂ at 1.8 Å (the cut goes through a plane of Bi₂, and leaves it partly filled, with Bi)", "on_the_relaxed_bare_face": "each element's outermost atom lies at a depth of 0.0 Å for Bi, 0.3 Å for O and 3.3 Å for Ge", "hse06_gap_eV": 3.22, "r2scan_rvv10_gap_without_spin_orbit_coupling_eV": 2.82, "spin_orbit_coupling_included": true, "bare_ionisation_energy_eV": 6.23, "bare_electron_affinity_eV": 3.02}, "film": {"formula": "YP", "space_group": "Fm-3m", "lattice_lengths_A": [5.67, 5.67, 5.67], "face": "(100)", "cells_in_the_ending": 1, "outer_planes_before_relaxing": "YP, YP at 2.8 Å", "on_the_relaxed_bare_face": "each element's outermost atom lies at a depth of 0.0 Å for P and 0.1 Å for Y", "note": "The lattice lengths are the unstrained crystal's, and the bare levels the strained film's.", "bare_work_function_eV": 4.02}, "fit": "9 cells of YP(100) on 2 of Bi₁₂GeO₂₀(110), with [01-3] along [1-1-1], in 144.6 Å² and 288 atoms; the film is strained by +3.0% and −2.9% in the plane and +0.2% along its normal", "values": {"electron_barrier_eV": 0.71, "hole_barrier_eV": 2.51, "work_of_separation_J_per_m2": 0.87, "shortest_distance_across_A": 2.17, "interface_dipole_eV": 0.29}, "standard_errors": {"electron_barrier_eV": 0.06, "hole_barrier_eV": 0.06, "interface_dipole_eV": 0.06}, "definitions": {"electron_barrier_eV": "The substrate's conduction edge less the Fermi level.", "hole_barrier_eV": "The Fermi level less the substrate's valence edge.", "work_of_separation_J_per_m2": "The energy to part the interface into two relaxed slabs, with the film still strained.", "shortest_distance_across_A": "The shortest distance between an atom of the substrate and one of the film.", "interface_dipole_eV": "How far joining raises the film's levels against the substrate's, from where a common vacuum level puts them.", "standard_errors": "Rough allowances for tied endings, a field in a slab, charge in r²SCAN's bands or a semimetal's gap on the k-mesh. They aren't statistical, and leave out the method's own error."}, "search": ["the learned potential PET-MAD, with D3's dispersion, relaxed 32 placings, and has a work of separation of 0.89 J/m² for this one", "Bi₁₂GeO₂₀ ends, before relaxing and in one cell of its face, in Bi, O₄ at 0.9 Å, Bi₂ at 1.3 Å, O₂ at 1.8 Å (the cut goes through a plane of Bi₂, and leaves it partly filled, with Bi)", "YP ends, before relaxing and in one cell of its face, in YP, YP at 2.8 Å"], "other_endings": [], "bonding": "shortest distance across 2.17 Å (Y–O, the film's atom first); contacts within 1.17 times their covalent radii and 0.7 Å of both atoms' shortest: Y–O 4.1 per nm² at 2.17–2.33 Å, P–Bi 1.4 per nm² at 2.85–2.93 Å, Y–Bi 2.1 per nm² at 3.05–3.71 Å", "structure": {"cell_A": [[8.758, 0.0, 0.0], [2.919, 16.514, 0.0], [0.0, 0.0, 48.0]], "symbols": "Bi O O O O Bi Bi O O O Bi Bi Bi O Ge O O O O O Bi Bi Bi O O O Bi Bi O O O O Bi Bi O O O O Bi Bi O O O Bi Bi Bi O Ge O O O O O Bi Bi Bi O O O Bi Bi O O O O Bi Bi O O O O Bi Bi O O O Bi Bi Bi O Ge O O O O O Bi Bi Bi O O O Bi Bi O O O O Bi Bi O O O O Bi Bi O O O Bi Bi Bi O Ge O O O O O Bi Bi Bi O O O Bi Bi O O O O Bi Bi O O O O Bi Bi O O O Bi Bi Bi O Ge O O O O O Bi Bi Bi O O O Bi Bi O O O O Bi Bi O O O O Bi Bi O O O Bi Bi Bi O Ge O O O O O Bi Bi Bi O O O Bi Bi O O O O Bi Y P Y P Y P Y P Y P Y P Y P Y P Y P Y P Y P Y P Y P Y P Y P Y P Y P Y P Y P Y P Y P Y P Y P Y P Y P Y P Y P Y P Y P Y P Y P Y P Y P Y P Y P Y P Y P Y P Y P Y P Y P Y P Y P Y P Y P", "substrate_atoms": 198, "positions_from_the_learned_potential_A": [[3.99, 3.89, 6.75], [4.58, 6.09, 7.05], [2.21, 4.74, 7.35], [7.75, 3.81, 7.45], [2.11, 8.01, 7.59], [6.62, 5.68, 7.89], [2.96, 0.21, 7.94], [3.49, 2.21, 8.1], [5.25, 4.15, 8.53], [0.71, 0.89, 8.71], [2.96, 6.45, 8.58], [0.62, 3.51, 8.69], [6.08, 2.1, 9.05], [9.26, 5.67, 9.22], [0.04, 0.05, 10.08], [7.04, 0.07, 10.11], [6.38, 6.57, 9.97], [3.36, 0.03, 10.05], [7.62, 3.2, 10.14], [5.09, 2.38, 10.92], [8.84, 6.32, 11.14], [2.97, 1.86, 11.23], [4.88, 4.93, 11.46], [0.63, 0.74, 11.59], [2.17, 6.31, 11.75], [0.75, 4.04, 11.97], [7.83, 2.83, 12.27], [3.04, 8.07, 12.49], [6.61, 4.65, 12.63], [3.51, 0.58, 12.8], [3.69, 3.74, 12.86], [4.7, 6.64, 12.89], [6.59, 7.54, 13.63], [1.99, 4.6, 13.71], [1.78, 2.51, 14.44], [8.13, 0.59, 14.48], [2.29, 7.63, 14.54], [8.02, 3.65, 14.71], [3.67, 1.43, 14.85], [5.9, 4.19, 15.07], [6.43, 6.19, 15.39], [2.29, 0.03, 15.56], [3.51, 4.96, 15.8], [8.88, 2.15, 15.88], [3.67, 7.55, 16.1], [8.88, 6.29, 16.21], [6.43, 1.49, 16.39], [2.92, 4.13, 17.24], [1.15, 4.13, 17.24], [3.51, 2.46, 17.24], [6.35, 4.13, 17.24], [1.78, 7.36, 17.24], [8.02, 6.56, 18.1], [5.9, 2.21, 18.28], [5.89, 5.98, 18.39], [1.99, 0.83, 18.6], [3.51, 4.96, 18.69], [8.02, 2.17, 18.93], [3.69, 8.13, 19.1], [1.99, 6.96, 19.42], [8.88, 3.94, 19.64], [3.69, 0.52, 19.78], [6.43, 4.71, 19.95], [6.61, 7.86, 20.01], [1.78, 2.51, 20.04], [3.67, 3.41, 20.78], [7.83, 0.47, 20.86], [4.7, 6.64, 21.6], [2.29, 4.72, 21.63], [8.13, 3.5, 21.69], [2.18, 7.78, 21.86], [6.59, 5.55, 22.0], [2.98, 0.06, 22.22], [3.47, 2.08, 22.56], [5.25, 4.21, 22.87], [0.57, 0.86, 22.86], [3.07, 6.26, 23.02], [0.8, 3.4, 23.19], [5.84, 2.11, 23.49], [9.25, 5.58, 23.62], [8.68, 0.06, 24.28], [6.93, 0.06, 24.44], [6.7, 6.73, 24.55], [9.18, 8.32, 24.54], [7.71, 2.95, 24.39], [5.09, 2.3, 25.44], [8.67, 6.39, 25.44], [2.8, 1.74, 25.67], [5.2, 5.07, 26.02], [0.63, 0.82, 25.72], [2.6, 6.3, 26.06], [1.07, 3.66, 26.11], [7.99, 2.71, 26.45], [3.58, 8.09, 26.6], [7.17, 4.68, 26.55], [3.25, 0.46, 27.36], [3.89, 4.01, 27.58], [5.29, 6.77, 27.36], [1.98, 4.94, 27.67], [9.82, 12.15, 6.75], [10.42, 14.34, 7.05], [8.05, 13.0, 7.35], [4.83, 12.06, 7.45], [7.95, 16.27, 7.59], [3.7, 13.93, 7.89], [8.8, 8.46, 7.94], [9.33, 10.46, 8.1], [2.33, 12.4, 8.53], [6.55, 9.15, 8.71], [8.8, 14.7, 8.58], [6.46, 11.77, 8.69], [3.16, 10.36, 9.05], [6.34, 13.93, 9.22], [5.88, 8.31, 10.08], [4.12, 8.33, 10.11], [3.46, 14.83, 9.97], [9.2, 8.29, 10.05], [4.7, 11.46, 10.14], [2.17, 10.64, 10.92], [5.92, 14.57, 11.14], [8.81, 10.12, 11.23], [10.72, 13.19, 11.46], [6.47, 9.0, 11.59], [8.01, 14.57, 11.75], [6.58, 12.3, 11.97], [4.91, 11.08, 12.27], [8.88, 16.33, 12.49], [3.69, 12.91, 12.63], [9.35, 8.83, 12.8], [9.53, 11.99, 12.86], [10.53, 14.9, 12.89], [3.67, 15.79, 13.63], [7.83, 12.86, 13.71], [7.61, 10.77, 14.44], [5.21, 8.85, 14.48], [8.13, 15.89, 14.54], [5.1, 11.91, 14.71], [9.51, 9.68, 14.85], [2.98, 12.45, 15.07], [3.51, 14.44, 15.39], [8.13, 8.29, 15.56], [9.35, 13.22, 15.8], [5.96, 10.41, 15.88], [9.51, 15.81, 16.1], [5.96, 14.55, 16.21], [3.51, 9.75, 16.39], [8.76, 12.39, 17.24], [6.99, 12.39, 17.24], [9.35, 10.71, 17.24], [3.43, 12.39, 17.24], [7.61, 15.62, 17.24], [5.1, 14.82, 18.1], [2.98, 10.47, 18.28], [2.98, 14.24, 18.39], [7.83, 9.09, 18.6], [9.35, 13.22, 18.69], [5.1, 10.43, 18.93], [9.53, 16.38, 19.1], [7.83, 15.21, 19.42], [5.96, 12.2, 19.64], [9.53, 8.78, 19.78], [3.51, 12.96, 19.95], [3.69, 16.12, 20.01], [7.61, 10.77, 20.04], [9.51, 11.66, 20.78], [4.91, 8.73, 20.86], [10.53, 14.9, 21.6], [8.13, 12.98, 21.63], [5.21, 11.76, 21.69], [8.02, 16.04, 21.86], [3.67, 13.81, 22.0], [8.81, 8.32, 22.22], [9.41, 10.29, 22.55], [2.26, 12.41, 22.68], [6.49, 9.07, 22.87], [8.92, 14.54, 23.05], [6.62, 11.77, 23.25], [3.05, 10.49, 23.2], [6.37, 13.95, 23.49], [6.04, 8.39, 24.41], [4.3, 8.07, 24.44], [3.31, 14.86, 24.26], [3.27, 0.03, 24.43], [4.62, 11.61, 24.28], [2.53, 10.24, 25.22], [5.66, 14.59, 25.35], [9.34, 10.03, 25.91], [11.18, 14.22, 26.54], [6.42, 9.46, 25.73], [7.65, 14.79, 26.14], [6.47, 12.41, 25.94], [4.87, 11.09, 26.37], [5.45, 0.14, 27.07], [3.77, 12.87, 27.47], [10.33, 9.02, 27.48], [9.82, 12.73, 25.95], [9.42, 14.77, 27.92], [8.12, 12.99, 27.29], [2.23, 9.21, 41.13], [4.83, 10.13, 41.25], [4.83, 10.13, 38.4], [2.23, 9.21, 38.37], [2.23, 9.21, 35.55], [4.83, 10.13, 35.55], [4.78, 10.09, 32.63], [2.19, 9.21, 32.7], [2.05, 9.25, 29.64], [4.78, 10.08, 29.7], [3.85, 12.88, 41.13], [6.45, 13.8, 41.25], [6.45, 13.8, 38.4], [3.85, 12.88, 38.37], [3.85, 12.88, 35.55], [6.45, 13.8, 35.55], [6.44, 13.83, 32.67], [3.87, 12.87, 32.69], [3.87, 12.86, 29.67], [6.5, 13.84, 29.81], [7.42, 11.05, 41.13], [10.02, 11.97, 41.25], [10.02, 11.96, 38.4], [7.42, 11.05, 38.37], [7.42, 11.04, 35.55], [10.02, 11.96, 35.55], [10.04, 11.94, 32.7], [7.38, 11.06, 32.75], [7.37, 11.0, 30.05], [9.96, 11.95, 29.92], [2.56, 0.04, 41.13], [5.15, 0.96, 41.25], [5.15, 0.95, 38.4], [2.55, 0.04, 38.37], [2.56, 0.03, 35.55], [5.15, 0.95, 35.55], [5.16, 0.94, 32.72], [2.6, 0.06, 32.67], [2.63, 0.08, 29.56], [5.27, 0.95, 29.85], [9.04, 14.72, 41.13], [2.88, 15.64, 41.25], [2.88, 15.63, 38.4], [9.04, 14.72, 38.37], [9.04, 14.71, 35.55], [2.88, 15.63, 35.55], [2.95, 15.6, 32.69], [9.07, 14.73, 32.82], [9.17, 14.72, 30.07], [2.99, 15.7, 29.89], [4.18, 3.71, 41.13], [6.77, 4.63, 41.25], [6.77, 4.62, 38.4], [4.18, 3.71, 38.37], [4.18, 3.7, 35.55], [6.77, 4.62, 35.55], [6.73, 4.65, 32.73], [4.18, 3.7, 32.71], [4.26, 3.66, 29.8], [6.81, 4.56, 29.92], [7.75, 1.87, 41.13], [1.58, 2.79, 41.25], [1.58, 2.79, 38.4], [7.74, 1.87, 38.37], [7.75, 1.87, 35.55], [1.58, 2.79, 35.55], [1.63, 2.77, 32.7], [7.77, 1.87, 32.77], [7.83, 1.88, 30.07], [1.59, 2.84, 29.83], [5.8, 7.38, 41.13], [8.4, 8.3, 41.25], [8.39, 8.29, 38.4], [5.8, 7.38, 38.37], [5.8, 7.37, 35.55], [8.39, 8.29, 35.55], [8.34, 8.32, 32.73], [5.77, 7.36, 32.71], [5.74, 7.25, 29.48], [8.25, 8.28, 29.95], [9.37, 5.54, 41.13], [3.21, 6.46, 41.25], [3.2, 6.46, 38.4], [9.37, 5.54, 38.37], [9.37, 5.54, 35.55], [3.2, 6.46, 35.55], [3.21, 6.48, 32.7], [9.35, 5.55, 32.83], [9.23, 5.68, 30.19], [3.1, 6.51, 29.9]], "relaxed_positions_A": [[3.99, 3.89, 6.75], [4.58, 6.09, 7.05], [2.21, 4.74, 7.35], [7.75, 3.81, 7.45], [2.11, 8.01, 7.59], [6.62, 5.68, 7.89], [2.96, 0.21, 7.94], [3.49, 2.21, 8.1], [5.25, 4.15, 8.53], [0.71, 0.89, 8.71], [2.96, 6.45, 8.58], [0.62, 3.51, 8.69], [6.08, 2.1, 9.05], [9.26, 5.67, 9.22], [0.04, 0.05, 10.08], [7.04, 0.07, 10.11], [6.38, 6.57, 9.97], [3.36, 0.03, 10.05], [7.62, 3.2, 10.14], [5.09, 2.38, 10.92], [8.84, 6.32, 11.14], [2.97, 1.86, 11.23], [4.88, 4.93, 11.46], [0.63, 0.74, 11.59], [2.17, 6.31, 11.75], [0.75, 4.04, 11.97], [7.83, 2.83, 12.27], [3.04, 8.07, 12.49], [6.61, 4.65, 12.63], [3.51, 0.58, 12.8], [3.69, 3.74, 12.86], [4.7, 6.64, 12.89], [6.59, 7.54, 13.63], [1.99, 4.6, 13.71], [1.78, 2.51, 14.44], [8.13, 0.59, 14.48], [2.29, 7.63, 14.54], [8.02, 3.65, 14.71], [3.67, 1.43, 14.85], [5.9, 4.19, 15.07], [6.43, 6.19, 15.39], [2.29, 0.03, 15.56], [3.51, 4.96, 15.8], [8.88, 2.15, 15.88], [3.67, 7.55, 16.1], [8.88, 6.29, 16.21], [6.43, 1.49, 16.39], [2.92, 4.13, 17.24], [1.15, 4.13, 17.24], [3.51, 2.46, 17.24], [6.35, 4.13, 17.24], [1.78, 7.36, 17.24], [8.02, 6.56, 18.1], [5.9, 2.21, 18.28], [5.89, 5.98, 18.39], [1.99, 0.83, 18.6], [3.51, 4.96, 18.69], [8.02, 2.17, 18.93], [3.69, 8.13, 19.1], [1.99, 6.96, 19.42], [8.88, 3.94, 19.64], [3.69, 0.52, 19.78], [6.43, 4.71, 19.95], [6.61, 7.86, 20.01], [1.78, 2.51, 20.04], [3.67, 3.41, 20.78], [7.83, 0.47, 20.86], [4.7, 6.64, 21.6], [2.29, 4.72, 21.63], [8.13, 3.5, 21.69], [2.18, 7.78, 21.86], [6.59, 5.55, 22.0], [2.98, 0.06, 22.22], [3.45, 2.08, 22.53], [5.24, 4.21, 22.82], [0.58, 0.83, 22.83], [3.07, 6.27, 23.02], [0.8, 3.41, 23.21], [5.84, 2.1, 23.49], [9.24, 5.58, 23.61], [8.69, 0.05, 24.26], [6.94, 0.06, 24.38], [6.68, 6.73, 24.51], [9.18, 8.31, 24.5], [7.69, 2.95, 24.36], [5.1, 2.33, 25.43], [8.65, 6.39, 25.43], [2.81, 1.73, 25.69], [5.2, 5.05, 25.99], [0.64, 0.82, 25.68], [2.63, 6.29, 26.04], [1.05, 3.67, 26.03], [7.98, 2.71, 26.43], [3.61, 8.06, 26.62], [7.17, 4.68, 26.51], [3.26, 0.41, 27.33], [3.87, 3.99, 27.53], [5.31, 6.74, 27.34], [1.98, 4.92, 27.62], [9.82, 12.15, 6.75], [10.42, 14.34, 7.05], [8.05, 13.0, 7.35], [4.83, 12.06, 7.45], [7.95, 16.27, 7.59], [3.7, 13.93, 7.89], [8.8, 8.46, 7.94], [9.33, 10.46, 8.1], [2.33, 12.4, 8.53], [6.55, 9.15, 8.71], [8.8, 14.7, 8.58], [6.46, 11.77, 8.69], [3.16, 10.36, 9.05], [6.34, 13.93, 9.22], [5.88, 8.31, 10.08], [4.12, 8.33, 10.11], [3.46, 14.83, 9.97], [9.2, 8.29, 10.05], [4.7, 11.46, 10.14], [2.17, 10.64, 10.92], [5.92, 14.57, 11.14], [8.81, 10.12, 11.23], [10.72, 13.19, 11.46], [6.47, 9.0, 11.59], [8.01, 14.57, 11.75], [6.58, 12.3, 11.97], [4.91, 11.08, 12.27], [8.88, 16.33, 12.49], [3.69, 12.91, 12.63], [9.35, 8.83, 12.8], [9.53, 11.99, 12.86], [10.53, 14.9, 12.89], [3.67, 15.79, 13.63], [7.83, 12.86, 13.71], [7.61, 10.77, 14.44], [5.21, 8.85, 14.48], [8.13, 15.89, 14.54], [5.1, 11.91, 14.71], [9.51, 9.68, 14.85], [2.98, 12.45, 15.07], [3.51, 14.44, 15.39], [8.13, 8.29, 15.56], [9.35, 13.22, 15.8], [5.96, 10.41, 15.88], [9.51, 15.81, 16.1], [5.96, 14.55, 16.21], [3.51, 9.75, 16.39], [8.76, 12.39, 17.24], [6.99, 12.39, 17.24], [9.35, 10.71, 17.24], [3.43, 12.39, 17.24], [7.61, 15.62, 17.24], [5.1, 14.82, 18.1], [2.98, 10.47, 18.28], [2.98, 14.24, 18.39], [7.83, 9.09, 18.6], [9.35, 13.22, 18.69], [5.1, 10.43, 18.93], [9.53, 16.38, 19.1], [7.83, 15.21, 19.42], [5.96, 12.2, 19.64], [9.53, 8.78, 19.78], [3.51, 12.96, 19.95], [3.69, 16.12, 20.01], [7.61, 10.77, 20.04], [9.51, 11.66, 20.78], [4.91, 8.73, 20.86], [10.53, 14.9, 21.6], [8.13, 12.98, 21.63], [5.21, 11.76, 21.69], [8.02, 16.04, 21.86], [3.67, 13.81, 22.0], [8.81, 8.32, 22.22], [9.4, 10.29, 22.53], [2.25, 12.41, 22.64], [6.47, 9.06, 22.82], [8.91, 14.54, 23.06], [6.61, 11.78, 23.27], [3.05, 10.49, 23.19], [6.36, 13.97, 23.48], [6.02, 8.39, 24.38], [4.27, 8.09, 24.41], [3.29, 14.84, 24.24], [3.3, 0.04, 24.42], [4.6, 11.63, 24.25], [2.52, 10.27, 25.19], [5.65, 14.6, 25.36], [9.35, 10.01, 25.91], [11.15, 14.23, 26.55], [6.42, 9.47, 25.68], [7.64, 14.78, 26.13], [6.42, 12.43, 25.91], [4.83, 11.1, 26.35], [5.45, 0.1, 27.07], [3.77, 12.87, 27.43], [10.36, 8.98, 27.45], [9.82, 12.74, 25.96], [9.37, 14.73, 27.91], [8.09, 12.96, 27.29], [2.23, 9.2, 41.1], [4.82, 10.12, 41.23], [4.82, 10.12, 38.38], [2.22, 9.2, 38.35], [2.23, 9.2, 35.53], [4.82, 10.12, 35.53], [4.78, 10.09, 32.63], [2.2, 9.2, 32.65], [2.05, 9.23, 29.64], [4.79, 10.08, 29.6], [3.85, 12.87, 41.1], [6.44, 13.79, 41.23], [6.44, 13.79, 38.38], [3.85, 12.87, 38.35], [3.85, 12.87, 35.53], [6.44, 13.79, 35.53], [6.44, 13.81, 32.67], [3.86, 12.86, 32.64], [3.87, 12.85, 29.64], [6.51, 13.82, 29.77], [7.42, 11.04, 41.1], [10.01, 11.95, 41.23], [10.01, 11.95, 38.38], [7.41, 11.04, 38.35], [7.42, 11.03, 35.53], [10.01, 11.95, 35.53], [10.04, 11.93, 32.69], [7.38, 11.04, 32.72], [7.38, 10.98, 30.02], [9.95, 11.95, 29.84], [2.55, 0.03, 41.1], [5.15, 0.95, 41.23], [5.15, 0.94, 38.38], [2.55, 0.03, 38.35], [2.55, 0.02, 35.53], [5.15, 0.94, 35.53], [5.15, 0.93, 32.72], [2.59, 0.04, 32.62], [2.63, 0.06, 29.54], [5.27, 0.93, 29.78], [9.04, 14.71, 41.1], [2.88, 15.62, 41.23], [2.87, 15.62, 38.38], [9.04, 14.71, 38.35], [9.04, 14.7, 35.53], [2.88, 15.62, 35.53], [2.94, 15.59, 32.67], [9.06, 14.71, 32.79], [9.16, 14.71, 30.07], [2.98, 15.69, 29.8], [4.17, 3.7, 41.1], [6.77, 4.62, 41.23], [6.77, 4.61, 38.38], [4.17, 3.7, 38.35], [4.17, 3.69, 35.53], [6.77, 4.61, 35.53], [6.72, 4.64, 32.71], [4.17, 3.68, 32.66], [4.26, 3.66, 29.76], [6.81, 4.53, 29.86], [7.74, 1.86, 41.1], [1.58, 2.78, 41.23], [1.58, 2.78, 38.38], [7.74, 1.86, 38.35], [7.74, 1.86, 35.53], [1.58, 2.78, 35.53], [1.62, 2.76, 32.7], [7.77, 1.85, 32.73], [7.83, 1.87, 30.05], [1.59, 2.83, 29.76], [5.8, 7.37, 41.1], [8.39, 8.29, 41.23], [8.39, 8.28, 38.38], [5.79, 7.37, 38.35], [5.79, 7.36, 35.53], [8.39, 8.28, 35.53], [8.34, 8.3, 32.71], [5.76, 7.36, 32.65], [5.74, 7.24, 29.48], [8.26, 8.26, 29.88], [9.36, 5.53, 41.1], [3.2, 6.45, 41.23], [3.2, 6.45, 38.38], [9.36, 5.53, 38.35], [9.36, 5.53, 35.53], [3.2, 6.45, 35.53], [3.21, 6.48, 32.68], [9.35, 5.53, 32.79], [9.24, 5.65, 30.17], [3.1, 6.49, 29.83]], "largest_force_eV_per_A": 0.04}, "notes_on_the_results": {"warnings": ["Bi₁₂GeO₂₀'s bare levels, and so the dipole, are those of its partly filled plane, and may be far from a real surface's. So may the line-up, where the crystals hardly bond.", "YP has few states at its Fermi level, which its faces, strain or doping can therefore move, and it's calculated without spin–orbit coupling. On this k-mesh its slab shows a gap of 0.11 eV, within which that level is unsure, and the standard errors allow half of it.", "The joined cell has rearranged, moving an atom of O in Bi₁₂GeO₂₀ by 1.4 Å, and another search could end elsewhere.", "The comparison with measurements had no search of the whole zone, and took every spin–orbit shift from r²SCAN, so it doesn't test how the edges of Bi₁₂GeO₂₀ are found here."]}, "run_times": ["structure search with the learned potential PET-MAD and D3 (288 atoms): 925 s on 16 vCPUs (AMD EPYC).", "r²SCAN+rVV10 potentials and edges of a bulk crystal in our DFT code (33 atoms): 10 s on 16 vCPUs (AMD EPYC).", "HSE06 band edges of a bulk crystal in our DFT code (33 atoms): 19 s on 60 vCPUs (AMD EPYC).", "r²SCAN+rVV10 relaxation of a slab in our DFT code, 3 runs (90 to 288 atoms): 65 to 1,528 s each on 16 vCPUs (Intel Xeon).", "r²SCAN+rVV10 single point of a slab in our DFT code, 2 runs (198 to 288 atoms): 172 to 746 s each on 60 vCPUs (Intel Xeon).", "r²SCAN+rVV10 single point of a slab in our DFT code (90 atoms): 195 s on 16 vCPUs (Intel Xeon).", "HSE06 band edges of Bi₁₂GeO₂₀, at listed points and over the zone, in our DFT code (33 atoms): 41 s on 16 vCPUs (AMD EPYC).", "HSE06 band edges of Bi₁₂GeO₂₀ over the zone, without and with spin–orbit coupling, each started from r²SCAN, in our DFT code (33 atoms): 782 s on 16 vCPUs (Intel Xeon)."]}